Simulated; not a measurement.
{"formula": "TmH2Cl", "space_group": "R-3m", "property": "Bader charges", "method": {"name": "r²SCAN+rVV10, with Bader's analysis of the density", "program": "our DFT code", "known_error": "In our tests on ten compounds of lanthanides with 4f in the core, our DFT code's charge on the lanthanide was 0.03 to 0.08 e higher than VASP's, and no other element's differed by more."}, "notes": ["A Bader charge is not an oxidation state: in a salt it's usually smaller, and in an alloy it also counts how the atoms share the space.", "Our own script averages the atoms' charges, and gives any maximum of the density on a bond between two like atoms of a non-metal or metalloid to those atoms.", "The remaining notes are on the crystal's structure and ground state.", "Tm is calculated as trivalent, with its 4f electrons held in the core, so their moment and levels are left out. Its PAW file is pslibrary's, regenerated with an added f projector that was set by agreement with VASP.", "Tm's empty 4f level may really lie below the conduction band, and narrow the gap.", "The gap in r²SCAN+rVV10 is usually too narrow, unless a real 4f level lies inside it."], "values": {"mean_charges_e": {"Tm": 1.96, "H": -0.63, "Cl": -0.7}, "mean_basin_volumes_Å3": {"Tm": 13.1, "H": 7.0, "Cl": 27.2}}, "structure": {"cell": {"a": 3.604, "c": 28.926}, "sites": [["Tm", "6c", 0, 0, 0.1124], ["H", "6c", 0, 0, 0.1867], ["H", "6c", 0, 0, 0.4531], ["Cl", "6c", 0, 0, 0.2814]], "relaxed_in": "r²SCAN+rVV10", "starting_structure": "a guess, made by putting other elements into another crystal's structure, and relaxing or resizing it with learned potentials"}, "ground_state": {"method": "r²SCAN+rVV10", "program": "our DFT code", "energy_above_hull_meV_per_atom": 0, "magnetic_order_without_4f_moments": "none"}, "run_times": {"this_property": ["Our DFT code, r²SCAN+rVV10 single point with Bader charges (8 atoms, 432 k-points): 18 s on 4 vCPUs (Intel Xeon)."]}}